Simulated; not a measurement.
{"series": "Adsorption of the hydrides of Si, P, S and Cl on hydroxylated bixbyite In₂O₃(111), with 3.4 bridging OH per nm², beyond DFT", "what_changes": "the element", "about": "These values are gathered from the members' own records, and the series may have further members that aren't given here. A pair of members is compared in the methods that have both. The methods disagree on it if two put it in opposite orders, each by more than any stated margin, and it's otherwise too close to tell if one is within that margin. Signs are counted likewise. A percentage is null where the mean size is within the margin. Agreement between methods doesn't show that they're right.", "quantities": [{"quantity": "adsorption energy, in eV", "methods_and_checks": ["Plane-wave PAW DFT, with one adsorbate in a periodic slab's cell. A learned potential proposed the poses, r²SCAN+rVV10 relaxed the best, and the other functionals took its lowest structure, which they relaxed again on metals and left as it was elsewhere, so another form may be lower in them. Each value is for the lowest structure found in which the adsorbate stays whole, counted from the clean slab and the free adsorbate, and is negative for binding. A member that reacted in every start, or in effect in its lowest structure, is missing. Reactions weren't searched for and no barrier was calculated, so a member with no remark on a lower product may be only metastable too. Members can also differ in their cell, as each one's coverage shows, and unlike surfaces in their slab's thickness and in how fully they're ended. The methods beyond DFT are single points on r²SCAN+rVV10's structures. The RPA takes the whole slab and PBEsol's orbitals, and rSE adds renormalised single excitations. A CCSD(T)-corrected value is RPA+rSE's on the slab, or failing that r²SCAN+rVV10's, plus CCSD(T)'s difference from it on a capped cluster."], "members": [{"member": "H2S", "note": "0.6 per nm²; hydrogen-bonded; the search also met a lower product of a reaction, at -1.50 eV in r²SCAN+rVV10; in r²SCAN+rVV10 its class is unchecked against measurements; in RPA+rSE its class is unchecked against measurements", "RPA+rSE": -0.54, "RPA": -0.4, "r²SCAN+rVV10": -0.62, "rev-vdW-DF2": -0.56, "RPBE-D3": -0.57, "HSE06-D3": -0.66, "ωB97M-V": -0.52}, {"member": "HCl", "note": "0.6 per nm²; no bond to the surface; the search also met a lower product of a reaction, at -2.00 eV in r²SCAN+rVV10; in r²SCAN+rVV10 its class is unchecked against measurements; in RPA+rSE its class is unchecked against measurements", "RPA+rSE": -0.25, "RPA": -0.17, "r²SCAN+rVV10": -0.26, "rev-vdW-DF2": -0.22, "RPBE-D3": -0.24, "HSE06-D3": -0.27, "ωB97M-V": -0.25}], "agreement": {"margin": 0.05, "all methods": {"on_each_member's_sign": {"agree": 2, "disagree": 0}, "on_each_pair's_order": {"agree": 1, "disagree": 0}}, "RPA against RPA+rSE": {"on_each_member's_sign": {"agree": 2, "disagree": 0}, "on_each_pair's_order": {"agree": 1, "disagree": 0}, "mean_difference": 0.11, "mean_absolute_difference_as_percent_of_the_mean_size": 27.8, "mean_absolute_difference_in_changes_between_members_as_percent_of_their_mean_size": 20.7}, "r²SCAN+rVV10 against RPA+rSE": {"on_each_member's_sign": {"agree": 2, "disagree": 0}, "on_each_pair's_order": {"agree": 1, "disagree": 0}, "mean_difference": -0.045, "mean_absolute_difference_as_percent_of_the_mean_size": 11.4, "mean_absolute_difference_in_changes_between_members_as_percent_of_their_mean_size": 24.1}, "rev-vdW-DF2 against RPA+rSE": {"on_each_member's_sign": {"agree": 2, "disagree": 0}, "on_each_pair's_order": {"agree": 1, "disagree": 0}, "mean_difference": 0.005, "mean_absolute_difference_as_percent_of_the_mean_size": 6.3, "mean_absolute_difference_in_changes_between_members_as_percent_of_their_mean_size": 17.2}, "RPBE-D3 against RPA+rSE": {"on_each_member's_sign": {"agree": 2, "disagree": 0}, "on_each_pair's_order": {"agree": 1, "disagree": 0}, "mean_difference": -0.01, "mean_absolute_difference_as_percent_of_the_mean_size": 5.1, "mean_absolute_difference_in_changes_between_members_as_percent_of_their_mean_size": 13.8}, "HSE06-D3 against RPA+rSE": {"on_each_member's_sign": {"agree": 2, "disagree": 0}, "on_each_pair's_order": {"agree": 1, "disagree": 0}, "mean_difference": -0.07, "mean_absolute_difference_as_percent_of_the_mean_size": 17.7, "mean_absolute_difference_in_changes_between_members_as_percent_of_their_mean_size": 34.5}, "ωB97M-V against RPA+rSE": {"on_each_member's_sign": {"agree": 2, "disagree": 0}, "on_each_pair's_order": {"agree": 1, "disagree": 0}, "mean_difference": 0.01, "mean_absolute_difference_as_percent_of_the_mean_size": 2.5, "mean_absolute_difference_in_changes_between_members_as_percent_of_their_mean_size": 6.9}}}]}